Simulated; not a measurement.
{"series": "Local modes of O_As in zinc-blende AlAs, by charge", "what_changes": "the charge", "about": "These values are gathered from the members' own records, and the series may have further members that aren't given here. A pair of members is compared in the methods that have both. The methods disagree on it if two put it in opposite orders, each by more than any stated margin, and it's otherwise too close to tell if one is within that margin. Signs are counted likewise. A percentage is null where the mean size is within the margin. Agreement between methods doesn't show that they're right.", "quantities": [{"quantity": "the harmonic wavenumber of the highest local vibrational mode of the defect's light atoms and their neighbours, in cm⁻¹", "methods_and_checks": ["Plane-wave PAW DFT in VASP, by finite displacements, in cells of 64 to 224 sites. Each method relaxes the defect itself, on one fixed lattice. A mode counts as local only outside the host's phonon bands, so a defect with none may still vibrate faster than one whose mode lies in a gap between them. Another method's value is for the mode that is highest in r²SCAN, though it may not be that method's own highest. It's r²SCAN's value times their ratio, which may be from a smaller cell or fewer k-points. A small v is a vacancy. For modes of heavier atoms, r²SCAN passed a check against 45 measured lines in semiconductors, with none in an oxide. It found no mode for one. Its harmonic values of the rest were 2.0% off on average and 9% at worst, and its changes between defects in one host were 8% off, with the right sign in 269 of the 270 that were over 3%. HSE06 was about 2% off, and PBEsol and RPBE 3 to 4% too low."], "members": [{"member": "-1", "note": "In r²SCAN it lies 47% above the host's phonon bands. The light atom with the largest share is O (75%), which is nearest to Al at 1.85 Å and Al at 1.85 Å.", "r²SCAN": 593.0, "HSE06": 591.0, "PBEsol": 582.0, "RPBE": 581.0}, {"member": "+1", "note": "In r²SCAN it lies 14% above the host's phonon bands. The light atom with the largest share is O (71%), which is nearest to Al at 1.94 Å and Al at 1.94 Å. Its form may be metastable in r²SCAN.", "r²SCAN": 458.0, "HSE06": 455.0, "PBEsol": 456.0, "RPBE": 451.0}], "agreement": {"margin": 10.0, "all methods": {"on_each_member's_sign": {"agree": 2, "disagree": 0}, "on_each_pair's_order": {"agree": 1, "disagree": 0}}, "HSE06 against r²SCAN": {"on_each_member's_sign": {"agree": 2, "disagree": 0}, "on_each_pair's_order": {"agree": 1, "disagree": 0}, "mean_difference": -2.5, "mean_absolute_difference_as_percent_of_the_mean_size": 0.5, "mean_absolute_difference_in_changes_between_members_as_percent_of_their_mean_size": 0.7}, "PBEsol against r²SCAN": {"on_each_member's_sign": {"agree": 2, "disagree": 0}, "on_each_pair's_order": {"agree": 1, "disagree": 0}, "mean_difference": -6.5, "mean_absolute_difference_as_percent_of_the_mean_size": 1.2, "mean_absolute_difference_in_changes_between_members_as_percent_of_their_mean_size": 6.7}, "RPBE against r²SCAN": {"on_each_member's_sign": {"agree": 2, "disagree": 0}, "on_each_pair's_order": {"agree": 1, "disagree": 0}, "mean_difference": -9.5, "mean_absolute_difference_as_percent_of_the_mean_size": 1.8, "mean_absolute_difference_in_changes_between_members_as_percent_of_their_mean_size": 3.7}}}]}